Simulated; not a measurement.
{"formula": "CaPdCl6", "space_group": "P-31c", "property": "orbital make-up of the electronic states", "method": {"name": "r²SCAN+rVV10, with Löwdin's projections of the states", "program": "our DFT code", "known_error": "In our tests on 61 crystals, our DFT code and VASP agreed within 0.05 eV on a centre and 1 point on a share nine times in ten, but another choice of orbitals often changes a share by 10 to 60% of itself, and typically moves a centre by 0.1 eV, or by 0.3 for an early metal's d and 0.7 for a metal's p."}, "notes": ["Our DFT code projects the states on free atoms' orbitals, made orthogonal by Löwdin's method, and our own script averages over energy, so counts and shares are approximate.", "A shell's centre is the mean energy of the middle 80% of its filled states, over all its element's atoms, and its marks are the means around their 10% and 90% points. Its count includes its share of the bonds, so a formally empty shell has one too.", "Energies are from the valence-band top, and states are counted down to −12 eV, or −17 for Cl 3p. A shell may have gaps between its marks, so its centre is a mean and needn't be a level. Weight in a distant band can pull a mark far out, and the centre too.", "The shares of the highest filled and the lowest empty state are means over any states that are degenerate with them. Those within 0.3 eV can differ, since a flatter band nearby can outweigh that state.", "The rest of the states lies in shells that aren't named, such as most elements' outer s, or in no orbital, as between the atoms. Most metals' empty p shells aren't projected on, so their neighbours' counts and shares take in part of that weight.", "The empty d shell of Ca is projected on for the shares, and not for the counts.", "The d shell of Ca is wide enough to take in part of the neighbours' states, so its weight in the filled states can be too high.", "The remaining notes are on the crystal's structure and ground state.", "In our tests on compounds of Rh, Ir, Pd, Pt or Au with oxygen or a halogen, the gap in r²SCAN+rVV10 was typically 30 to 50% narrower than HSE06's, which may itself be too wide."], "structure": {"cell": {"a": 6.491, "c": 11.368}, "sites": [["Ca", "2a", 0, 0, 0.25], ["Pd", "2c", "1/3", "2/3", 0.25], ["Cl", "12i", 0.041, 0.3784, 0.1284]], "relaxed_in": "r²SCAN+rVV10", "starting_structure": "a guess, made by putting other elements into another crystal's structure, and relaxing or resizing it with learned potentials"}, "values": {"filled_shells": {"Pd 4d": {"electrons_per_atom": 8.2, "centre_eV": -3.31, "lower_mark_eV": -4.4, "upper_mark_eV": -0.5}, "Cl 3p": {"electrons_per_atom": 5.4, "centre_eV": -1.36, "lower_mark_eV": -3.7, "upper_mark_eV": -0.2}}, "shares_within_0.3_eV_of_the_valence_band_top_percent": {"Cl 3p": 90, "Pd 4d": 8, "Ca 3d": 1, "the rest": 1}, "shares_within_0.3_eV_of_the_conduction_band_bottom_percent": {"Cl 3p": 62, "Pd 4d": 34, "Ca 3d": 1, "the rest": 4}, "shares_of_the_highest_filled_state_percent": {"Cl 3p": 85, "Pd 4d": 14, "the rest": 1}, "shares_of_the_lowest_empty_state_percent": {"Cl 3p": 61, "Pd 4d": 35, "Ca 3d": 1, "the rest": 4}}, "ground_state": {"method": "r²SCAN+rVV10", "program": "our DFT code", "energy_above_hull_meV_per_atom": 0, "magnetic_order": "none"}, "notes_on_the_results": {"notes": ["The remaining notes are on the crystal's structure and ground state.", "The crystal's relaxation began in space group C2/c with 16 atoms in the primitive cell, and ended within 0.03 Å of the higher symmetry of space group P-31c."]}, "run_times": {"this_property": ["Our DFT code, r²SCAN+rVV10 single point with density of states, 2 runs (16 atoms, 75 k-points, 500-point k-mesh for the density of states): 43 to 57 s each on 16 vCPUs (Intel Xeon).", "Of these, the runs added for the analysis of the shells (methods run: r²SCAN+rVV10) used 15 vCPU-minutes.", "Of these, the runs added for the analysis of the band edges (methods run: r²SCAN+rVV10) used 11 vCPU-minutes.", "A calculation may also rest on runs that weren't added for it."]}}